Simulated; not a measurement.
{"material": "Fm-3m Rb₂Se(110) on Pna2₁ BiInO₃(100)", "family": "junctions of semiconductors and insulators", "design": {"substrate": "BiInO3", "film": "Rb2Se", "fit": 1}, "method": "One abrupt interface between two stoichiometric slabs in vacuum, at 0 K, with the film strained to the substrate. Indices are on the axes of each space group's standard setting. Each crystal was relaxed beforehand in r²SCAN+rVV10 in VASP. The learned potential PET-MAD ranked its faces and endings, and with D3 chose the arrangement, and but for magnetic metals and some other magnets set the film's thinning and inner displacements and each slab's far face, which DFT holds as they are. r²SCAN+rVV10 in our DFT code (PAW, 480 eV, dipole correction) relaxed up to 6 Å on each side of the interface, and the same atoms of each slab alone, for up to three pairs of endings. The values are those of the pair with the highest work of separation less the cost of its two cuts, which is the potential's less what the bare slabs gain in DFT. Band edges are those of the unstrained bulk crystals in HSE06, plus any spin–orbit shift, lined up by the atoms' potentials in each slab's middle, and followed to the interface along any field there. The spin–orbit shifts of BiInO₃ are HSE06's own, on that build. They're how far the whole zone's edges move, against the mean potential, when the coupling is turned on. The spin–orbit shifts of Rb₂Se are from r²SCAN in VASP.", "check_against_measurements": {"summary": "The valence offsets were compared with published measurements on 103 pairs, whatever face was measured, and the conduction offsets on 40, many of them derived from measured gaps. They were 0.91 and 0.93 eV off (root mean square). Half of the valence offsets were within 0.38 eV, but 19 missed by over 1 eV, and the worst by 3.9 eV. Sorted afterwards, those with a face that is said to be made neutral by a partly filled plane, or with a warning of a field, did no better than predicting no change, and those with a gap of over 6 eV were about 1.2 eV off. The work and the dipole are unchecked. About a fifth of the library was added after this comparison: most of its magnets, ordered alloys and semimetals, every crystal of over 24 atoms, and those with Pr, Nd or a noble gas.", "properties": {"valence offset": {"bar": "missed, with a mean error in a change of 0.92 eV, against a bar of 0.35 and 1.76 for predicting no change", "least_change_taken_as_resolved": "0.95 eV"}, "conduction offset": {"bar": "missed, with a mean error in a change of 0.70 eV, against a bar of 0.35 and 1.42 for predicting no change", "least_change_taken_as_resolved": "0.95 eV"}}}, "known_limit": "Our DFT code often warns that a k-mesh, which is shifted off Γ, lacks the crystal's symmetry. For 107 bulk crystals with that warning, the HSE06 gaps were within 0.1 eV of VASP's. Its effect on the slabs is untested.", "warnings": ["Nothing tests how far the two crystals would react in time, or whether this interface could be grown. Other faces, endings or oxygen contents can give very different values."], "caution": "Some of these results are doubtful; see the notes after them.", "substrate": {"formula": "BiInO3", "space_group": "Pna2_1", "lattice_lengths_A": [5.972, 5.618, 8.322], "face": "(100)", "cells_in_the_ending": 1, "outer_planes_before_relaxing": "O₂, BiO at 0.9 Å, In₂O at 1.3 Å, Bi at 1.6 Å", "on_the_relaxed_bare_face": "each element's outermost atom lies at a depth of 0.0 Å for O, 0.5 Å for Bi and 1.1 Å for In", "hse06_gap_eV": 3.68, "r2scan_rvv10_gap_without_spin_orbit_coupling_eV": 3.42, "spin_orbit_coupling_included": true, "bare_ionisation_energy_eV": 6.91, "bare_electron_affinity_eV": 3.23}, "film": {"formula": "Rb2Se", "space_group": "Fm-3m", "lattice_lengths_A": [7.993, 7.993, 7.993], "face": "(110)", "cells_in_the_ending": 1, "outer_planes_before_relaxing": "Rb₂Se, Rb₂Se at 2.8 Å", "on_the_relaxed_bare_face": "each element's outermost atom lies at a depth of 0.0 Å for Rb and 0.2 Å for Se", "note": "The lattice lengths are the unstrained crystal's, and the bare levels the strained film's.", "hse06_gap_eV": 2.63, "r2scan_rvv10_gap_without_spin_orbit_coupling_eV": 2.12, "spin_orbit_coupling_included": true, "bare_ionisation_energy_eV": 4.04, "bare_electron_affinity_eV": 1.4}, "fit": "1 cell of Rb₂Se(110) on 1 of BiInO₃(100), with [1-10] along [010], in 46.8 Å² and 91 atoms; the film is strained by +4.1% and −0.6% in the plane and −1.3% along its normal", "values": {"valence_offset_eV": 0.57, "conduction_offset_eV": -0.48, "work_of_separation_J_per_m2": 0.81, "shortest_distance_across_A": 2.67, "interface_dipole_eV": -2.31, "alignment": "straddling (type I), with the lower conduction edge in Rb₂Se and the higher valence edge in Rb₂Se"}, "standard_errors": {}, "definitions": {"valence_offset_eV": "The film's valence edge less the substrate's.", "conduction_offset_eV": "The film's conduction edge less the substrate's.", "work_of_separation_J_per_m2": "The energy to part the interface into two relaxed slabs, with the film still strained.", "shortest_distance_across_A": "The shortest distance between an atom of the substrate and one of the film.", "interface_dipole_eV": "How far joining raises the film's levels against the substrate's, from where a common vacuum level puts them."}, "search": ["the learned potential PET-MAD, with D3's dispersion, relaxed 32 placings, and has a work of separation of 0.85 J/m² for this one", "BiInO₃ ends, before relaxing and in one cell of its face, in O₂, BiO at 0.9 Å, In₂O at 1.3 Å, Bi at 1.6 Å", "Rb₂Se ends, before relaxing and in one cell of its face, in Rb₂Se, Rb₂Se at 2.8 Å"], "other_endings": [], "bonding": "shortest distance across 2.67 Å (Rb–O, the film's atom first); contacts within 1.17 times their covalent radii and 0.7 Å of both atoms' shortest: Rb–O 8.6 per nm² at 2.67–3.06 Å, Se–Bi 2.1 per nm² at 2.98 Å, Rb–Bi 2.1 per nm² at 3.40 Å", "structure": {"cell_A": [[5.618, 0.0, 0.0], [0.0, 8.322, 0.0], [0.0, 0.0, 51.84]], "symbols": "O O Bi O In In O Bi O O O O Bi O In In O Bi O O O O Bi O In In O Bi O O O O Bi O In In O Bi O O O O Bi O In In O Bi O O O O Bi O In In O Bi O O O O Bi O In In O Bi O O Rb Rb Se Rb Rb Se Rb Rb Se Rb Rb Se Rb Rb Se Rb Rb Se Rb Rb Se", "substrate_atoms": 70, "positions_from_the_learned_potential_A": [[3.83, 5.84, 6.55], [3.94, 1.86, 6.62], [3.04, 0.0, 7.08], [0.73, 3.95, 7.24], [5.56, 5.93, 7.67], [0.02, 2.03, 7.74], [4.98, 8.03, 7.93], [2.85, 4.31, 7.74], [1.87, 6.19, 8.51], [1.8, 1.15, 8.63], [4.52, 5.35, 9.43], [4.77, 1.95, 9.69], [5.58, 8.25, 10.24], [2.13, 3.85, 10.23], [2.78, 5.98, 10.55], [2.78, 1.85, 10.51], [3.44, 8.02, 10.83], [5.61, 4.11, 10.96], [0.9, 6.11, 11.55], [1.09, 1.2, 11.79], [3.9, 5.37, 12.31], [3.71, 1.94, 12.56], [2.82, 8.31, 13.19], [0.64, 3.87, 13.26], [5.62, 6.02, 13.54], [0.0, 1.86, 13.54], [4.98, 8.03, 13.82], [2.8, 4.15, 13.89], [1.91, 6.1, 14.52], [1.72, 1.2, 14.77], [4.52, 5.37, 15.3], [4.72, 1.94, 15.55], [5.61, 8.31, 16.18], [2.17, 3.87, 16.25], [2.81, 6.02, 16.53], [2.81, 1.86, 16.53], [3.45, 8.03, 16.81], [0.01, 4.15, 16.88], [0.9, 6.1, 17.51], [1.09, 1.2, 17.76], [3.9, 5.37, 18.29], [3.71, 1.94, 18.53], [2.82, 8.31, 19.16], [0.64, 3.87, 19.24], [5.62, 6.02, 19.51], [0.0, 1.86, 19.52], [4.98, 8.03, 19.79], [2.8, 4.15, 19.86], [1.91, 6.1, 20.49], [1.72, 1.2, 20.74], [4.52, 5.37, 21.27], [4.73, 1.94, 21.51], [0.01, 8.28, 22.09], [2.18, 3.87, 22.26], [2.81, 6.03, 22.5], [2.84, 1.83, 22.5], [3.49, 8.02, 22.78], [0.05, 4.11, 22.85], [0.87, 6.09, 23.43], [1.11, 1.21, 23.63], [3.85, 5.41, 24.35], [3.76, 1.98, 24.54], [2.81, 0.07, 25.23], [0.55, 3.87, 25.22], [5.57, 6.11, 25.43], [0.08, 1.77, 25.39], [4.9, 8.09, 25.91], [2.74, 4.29, 25.88], [1.78, 6.13, 26.35], [1.7, 1.37, 26.65], [1.17, 3.28, 45.29], [1.16, 7.13, 45.29], [3.97, 5.2, 45.05], [3.98, 7.32, 42.42], [3.98, 3.09, 42.41], [1.16, 1.04, 42.59], [1.17, 3.12, 39.68], [1.17, 7.28, 39.68], [3.98, 5.2, 39.68], [3.98, 7.28, 36.89], [3.98, 3.12, 36.89], [1.17, 1.04, 36.89], [1.17, 3.12, 34.1], [1.17, 7.28, 34.1], [3.98, 5.2, 34.1], [3.96, 7.24, 31.21], [4.03, 3.08, 31.32], [1.17, 1.03, 31.41], [1.31, 3.11, 28.72], [0.93, 7.62, 28.41], [4.23, 5.04, 28.32]], "relaxed_positions_A": [[3.83, 5.84, 6.55], [3.94, 1.86, 6.62], [3.04, 0.0, 7.08], [0.73, 3.95, 7.24], [5.56, 5.93, 7.67], [0.02, 2.03, 7.74], [4.98, 8.03, 7.93], [2.85, 4.31, 7.74], [1.87, 6.19, 8.51], [1.8, 1.15, 8.63], [4.52, 5.35, 9.43], [4.77, 1.95, 9.69], [5.58, 8.25, 10.24], [2.13, 3.85, 10.23], [2.78, 5.98, 10.55], [2.78, 1.85, 10.51], [3.44, 8.02, 10.83], [5.61, 4.11, 10.96], [0.9, 6.11, 11.55], [1.09, 1.2, 11.79], [3.9, 5.37, 12.31], [3.71, 1.94, 12.56], [2.82, 8.31, 13.19], [0.64, 3.87, 13.26], [5.62, 6.02, 13.54], [0.0, 1.86, 13.54], [4.98, 8.03, 13.82], [2.8, 4.15, 13.89], [1.91, 6.1, 14.52], [1.72, 1.2, 14.77], [4.52, 5.37, 15.3], [4.72, 1.94, 15.55], [5.61, 8.31, 16.18], [2.17, 3.87, 16.25], [2.81, 6.02, 16.53], [2.81, 1.86, 16.53], [3.45, 8.03, 16.81], [0.01, 4.15, 16.88], [0.9, 6.1, 17.51], [1.09, 1.2, 17.76], [3.9, 5.37, 18.29], [3.71, 1.94, 18.53], [2.82, 8.31, 19.16], [0.64, 3.87, 19.24], [5.62, 6.02, 19.51], [0.0, 1.86, 19.52], [4.98, 8.03, 19.79], [2.8, 4.15, 19.86], [1.91, 6.1, 20.49], [1.72, 1.2, 20.74], [4.52, 5.37, 21.27], [4.72, 1.93, 21.5], [-0.0, 8.29, 22.11], [2.18, 3.87, 22.26], [2.81, 6.03, 22.5], [2.84, 1.84, 22.5], [3.48, 8.03, 22.77], [0.04, 4.13, 22.87], [0.87, 6.08, 23.46], [1.1, 1.22, 23.62], [3.86, 5.41, 24.34], [3.77, 1.96, 24.52], [2.82, 0.07, 25.23], [0.53, 3.86, 25.24], [5.55, 6.09, 25.47], [0.08, 1.76, 25.39], [4.9, 8.09, 25.92], [2.73, 4.29, 25.86], [1.79, 6.12, 26.35], [1.72, 1.38, 26.64], [1.18, 3.27, 45.28], [1.18, 7.12, 45.29], [3.98, 5.2, 45.04], [3.99, 7.31, 42.41], [3.99, 3.09, 42.41], [1.18, 1.04, 42.58], [1.18, 3.12, 39.67], [1.18, 7.28, 39.67], [3.99, 5.2, 39.67], [3.99, 7.28, 36.88], [3.99, 3.12, 36.88], [1.18, 1.04, 36.88], [1.18, 3.12, 34.09], [1.18, 7.28, 34.09], [3.99, 5.2, 34.09], [3.97, 7.23, 31.21], [4.03, 3.07, 31.32], [1.19, 1.03, 31.4], [1.32, 3.11, 28.72], [0.99, 7.62, 28.42], [4.26, 5.07, 28.29]], "largest_force_eV_per_A": 0.049}, "notes_on_the_results": {"warnings": ["The comparison with measurements had no search of the whole zone, and took every spin–orbit shift from r²SCAN, so it doesn't test how the edges of BiInO₃ are found here."]}, "run_times": ["structure search with the learned potential PET-MAD and D3 (91 atoms): 462 s on 16 vCPUs (AMD EPYC).", "r²SCAN+rVV10 potentials and edges of a bulk crystal in our DFT code, 2 runs (3 to 20 atoms): 5 to 10 s each on 16 vCPUs (AMD EPYC).", "HSE06 band edges of a bulk crystal in our DFT code (20 atoms): 13 s on 60 vCPUs (AMD EPYC).", "HSE06 band edges of a bulk crystal in our DFT code (3 atoms): 5 s on 16 vCPUs (AMD EPYC).", "r²SCAN+rVV10 relaxation of a slab in our DFT code, 3 runs (21 to 91 atoms): 38 to 94 s each on 16 vCPUs (AMD EPYC, Intel Xeon).", "r²SCAN+rVV10 single point of a slab in our DFT code, 3 runs (21 to 91 atoms): 16 to 108 s each on 16 vCPUs (AMD EPYC).", "HSE06 band edges of BiInO₃, at listed points and over the zone, in our DFT code (20 atoms): 39 s on 16 vCPUs (Intel Xeon).", "HSE06 band edges of BiInO₃ over the zone, without and with spin–orbit coupling, each started from r²SCAN, in our DFT code (20 atoms): 426 s on 16 vCPUs (Intel Xeon).", "HSE06 band edges of Rb₂Se, at listed points and over the zone, in our DFT code (3 atoms): 12 s on 16 vCPUs (Intel Xeon)."]}